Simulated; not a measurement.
{"subject": "A step of wet etching: the Zr–N bond of Zr(NH₂)₃–NHZr(NH₂)₃, attacked in water by HF₂⁻, with 3 further water molecules", "context": "The cluster is a free molecule that stands for one site of a nitrogen-rich nitride of Zr, with no lattice to hold it. A metal starts with at most four neighbours here, fewer than it has in many solids, and so may react far more easily than its film. Its levels include its uptake of water, which is taken to be fast, so they aren't like for like with a nonmetal's. It can take up only the case's own few waters, which it shares with any second metal, so it may still have too few. The etchant is met in buffered and dilute HF. Clusters and etchants are crossed systematically, so this needn't be a workable etch, and one step's rate isn't a film's etch rate.", "cluster_smiles": "[NH2][Zr]([NH2])([NH2])[NH:2][Zr:1]([NH2])([NH2])[NH2]", "etchant_smiles": "[F-:3].F", "numbered_atoms": "1 is the centre, 2 leaves it, and 3 or an atom like it attacks. Protons on N, O, S and halogens are free to move, so the names are of the starting forms.", "total_charge": -1, "method": {"search": "A learned potential (OrbMol-v2), with a correction for the solvent that we fitted to DFT, searched at random for the complexes, intermediates and saddles, with protons passing directly or by way of the other molecules. It kept only paths on which the named etchant breaks the named bond, though a water may bind the centre too, and which leave the cluster's other bonds whole. So an attack by another of the molecules, on another bond or on a capping group may be faster.", "structures_and_vibrations": "B3LYP-D4 in PySCF, in a C-PCM continuum of water with SMD's radii (but at least 2 Å for metals), then converged the lowest candidates, followed each saddle downhill to both its ends by relaxations in short steps, and gave the vibrations, by differences of its forces. Its basis is def2-SVP on H to F, and def2-TZVP on heavier atoms without the main groups' f functions, with diffuse functions on N, chalcogens and halogens. Every structure, vibration and energy here is from DFT or beyond. "}, "no_result": "No relaxation of [NH2][Zr]([NH2])([NH2])[NH][Zr]([NH2])([NH2])[NH2] converged with its bonds intact.", "run_times": ["search by a learned potential (OrbMol-v2) plus a model of solvation (34 atoms): 1,132 s on 32 vCPUs (AMD EPYC).", "search by a learned potential (OrbMol-v2) plus a model of solvation, 4 runs (11 to 22 atoms): 34 to 353 s each on 16 vCPUs (AMD EPYC, Intel Xeon).", "relaxation of the lowest candidates by B3LYP-D4 in C-PCM water, in PySCF, 2 runs (22 atoms): 437 to 2,245 s each on 8 vCPUs (AMD EPYC).", "relaxation of the lowest candidates by B3LYP-D4 in C-PCM water, in PySCF, 3 runs (2 to 13 atoms): 12 to 162 s each on 4 vCPUs (AMD EPYC).", "vibrations by B3LYP-D4 in C-PCM water, in PySCF, 3 runs (2 to 13 atoms): 7 to 360 s each on 4 vCPUs (AMD EPYC).", "search by a learned potential (OrbMol-v2) plus a model of solvation (2 atoms): 11 s on 4 vCPUs (AMD EPYC)."]}